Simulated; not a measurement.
{"formula": "Cs3VO3Se", "space_group": "P2_1/m", "property": "effective masses", "method": {"name": "r²SCAN+rVV10 without spin–orbit coupling or phonons, as the bare bands' conductivity masses, averaged over each edge's carriers at 300 K", "program": "The DFT code and BoltzTraP2 26.3.1"}, "notes": ["A carrier's mass is the harmonic mean over directions.", "The distance to the next band is the least at one k-point, among the states within 0.1 eV of the edge.", "A density-of-states mass gives the effective density of states at 300 K, and can lie under the conductivity mass where a band isn't parabolic.", "Values are capped at 50 mₑ. A heavier mass is only rough, and the interpolation's noise can make it far too light.", "The remaining notes are on the crystal's structure and ground state.", "In a chromate or an alkali metal's vanadate, the gap in r²SCAN+rVV10 can be too wide, as four were by 15 to 23% in our tests."], "caution": "Some of these results are doubtful; see the notes after them.", "values": {"electron_mass_mₑ": 3.9, "electron_masses_by_direction_mₑ": {"along b": 3.1, "at 23° from a": 3.4, "at 5° from [101]": 6.2}, "electron_density_of_states_mass_mₑ": 5.7, "effective_density_of_conduction_states_at_300_K_per_cm3": 3.5e+20, "conduction_bottom_at": "Γ", "distance_to_the_next_conduction_band_eV": 0.0, "hole_mass_mₑ": 8.5, "hole_masses_by_direction_mₑ": {"along b": 3.8, "along a": 12, "normal to the ab plane": "over 50"}, "hole_density_of_states_mass_mₑ": 7.3, "effective_density_of_valence_states_at_300_K_per_cm3": 4.9e+20, "valence_top_at": "Γ", "distance_to_the_next_valence_band_eV": 0.02}, "structure": {"cell": {"a": 6.948, "b": 6.326, "c": 9.714, "beta": 100.49}, "sites": [["Cs", "2e", 0.1673, 0.25, 0.0328], ["Cs", "2e", 0.2425, 0.25, 0.5086], ["Cs", "2e", 0.7029, 0.25, 0.2377], ["V", "2e", 0.8136, 0.25, 0.7045], ["O", "2e", 0.6955, 0.25, 0.5368], ["O", "4f", 0.0464, 0.5313, 0.2614], ["Se", "2e", 0.5821, 0.25, 0.8566]], "relaxed_in": "r²SCAN+rVV10", "starting_structure": "a guess, made by putting other elements into another crystal's structure, and relaxing or resizing it with learned potentials"}, "ground_state": {"method": "r²SCAN+rVV10", "program": "dft", "energy_above_hull_meV_per_atom": 0, "magnetic_order": "none"}, "notes_on_the_results": {"notes": ["Holes, whose edge lies at Γ: 3.76 mₑ along b, 12.1 along a and 420 normal to the ab plane, with a harmonic mean of 8.54. Their density-of-states mass, with all bands and valleys, is 7.29 mₑ. At the edge's own wavevector, the next band lies 0.26 eV lower. Among the states within 0.1 eV of the edge, that vertical distance falls to about 0.02 eV."], "on_the_method": {"known_error": "We have no test on bands as narrow as its electrons' and holes', whose masses depend strongly on the functional, and whose real carriers often hop as small polarons."}}, "run_times": {"this_property": ["r²SCAN+rVV10 single point with band energies, 5 runs (16 atoms, 24 k-points): from 5 s (bands at 21 k-points) to 45 s (bands at 320 k-points) on 16 vCPUs, summing to 1.7 min.", "BoltzTraP2, band interpolation and Boltzmann transport (16 atoms, 8 bands, 318 irreducible k-points): 5 s on 4 vCPUs (AMD EPYC).", "Together these used 27 vCPU-minutes."]}}